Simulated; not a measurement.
{"material": "a (001) superlattice of perovskite SrTiO₃ and BaTiO₃, with 1 and 3 planes of cations in turn, stress-free", "wanted": "its energy against competing phases", "series": ["a (001) superlattice of perovskite SrTiO₃ and BaTiO₃, stress-free: the number of planes of each changes", "a (001) superlattice of perovskite SrTiO₃ and another oxide, with 1 and 3 planes of cations in turn, stress-free: that oxide changes", "a (hkl) superlattice of perovskite SrTiO₃ and BaTiO₃, with 1 and 3 planes of cations in turn, stress-free: the layers' plane changes"], "method": "Plane-wave PAW DFT in VASP 6.6.1 (a patched build, r10), at 0 K and without spin, in a neutral periodic cell, Sr₂Ba₆Ti₈O₂₄. It has a cutoff of 600 eV, mostly the GW potentials, a correction for Pulay stress, and 8 k-points, moved a quarter of a step off Γ. The learned potential PET-MAD searched for distortions from 34 shaken starts, and PBEsol relaxed its lowest 3 minima and went on from the lowest. Each functional relaxed the atoms and the lattice itself, and went on downhill wherever a vibration at Γ was unstable, alone or with a strain, whose stiffness was taken from the learned potential. So only distortions with this cell's period were tried. Each other phase has its own search and relaxations, in a cell and on a k-mesh of its own. HSE06's energies are for the r²SCAN+rVV10 structures, as PBEsol's on a fine k-mesh plus the hybrid's change from it on a coarse one.", "definitions": "A formula unit is that of the undoped host, SrTiO₃, with its share of any added or missing atoms. Energies have no zero-point or thermal part, and no surfaces. A cell's framework is the bonds of the cations on Ti's sites, up to 1.3 times each one's mean length. The cell counts as its phase while it keeps most of the ideal framework's bonds, gains few others, and keeps roughly its shape, so it may be tilted, distorted, or rebuilt around a dopant. Coordinations are Hoppe's effective ones. Other compounds of these elements, which weren't tried, may lie lower.", "known_errors": ["These energies have no check against measurements for such oxides.", "No superlattice has a check against measurements.", "In four cases, finer k-meshes moved these energies by up to 1.5 meV per formula unit (6% of that difference), and HSE06's by up to 4 meV (1% of that one).", "The learned potential slightly favours polar forms. Of the first 135 cells that were searched again from another seed, two ended lower, by 1 and 4 meV per formula unit. "], "a_formula_unit_could_split_into": {"perovskite SrTiO₃": 0.25, "perovskite BaTiO₃": 0.75}, "its energy over the compounds into which it could split, in meV per formula unit": {"r²SCAN+rVV10": 11.0, "PBEsol": 8.5, "LDA": 9.2, "HSE06": 13.6, "methods_agree_on_the_sign": "yes"}, "each_phase_in_r²SCAN+rVV10": {"perovskite": {"space_group": "Cm", "a_b_c_A": [3.975, 3.975, 3.983], "volume_per_formula_unit_A3": 62.95, "mean_bond_A_and_coordination": {"Ba": [2.824, 11.9], "Sr": [2.761, 11.7], "Ti": [1.954, 5.4]}, "framework's_bonds": {"ideal": 48, "lost": 0, "new": 0}, "largest_shift_from_an_ideal_site_A": 0.2, "HSE06_gap_eV": 3.71}, "perovskite SrTiO₃": {"space_group": "Cc", "a_b_c_A": [3.899, 3.899, 3.894], "volume_per_formula_unit_A3": 59.2, "mean_bond_A_and_coordination": {"Sr": [2.743, 11.7], "Ti": [1.949, 5.9]}, "framework's_bonds": {"ideal": 24, "lost": 0, "new": 0}, "largest_shift_from_an_ideal_site_A": 0.13, "HSE06_gap_eV": 3.49}, "perovskite BaTiO₃": {"space_group": "R3m", "a_b_c_A": [4.005, 4.005, 4.007], "volume_per_formula_unit_A3": 64.27, "mean_bond_A_and_coordination": {"Ba": [2.829, 11.9], "Ti": [1.952, 5.1]}, "framework's_bonds": {"ideal": 24, "lost": 0, "new": 0}, "largest_shift_from_an_ideal_site_A": 0.19, "HSE06_gap_eV": 3.87}}, "run_times": ["a search with the learned potential PET-MAD, 3 runs (20 to 40 atoms): 81 to 342 s each on 16 vCPUs (AMD EPYC).", "PBEsol relaxation in VASP, 7 runs (40 atoms): 284 to 1,272 s each on 32 vCPUs (AMD EPYC).", "PBEsol forces on displaced atoms in VASP, 5 runs (40 atoms): 1,540 to 2,229 s each on 32 vCPUs (AMD EPYC).", "r²SCAN+rVV10 relaxation in VASP, 2 runs (40 atoms): 1,057 to 1,255 s each on 32 vCPUs (AMD EPYC, Intel Xeon).", "PBEsol permittivity and Born charges by perturbation theory in VASP, 2 runs (40 atoms): 1,525 to 3,002 s each on 32 vCPUs (AMD EPYC, Intel Xeon).", "r²SCAN+rVV10 forces on displaced atoms in VASP, 5 runs (40 atoms): 1,066 to 1,651 s each on 32 vCPUs (AMD EPYC, Intel Xeon).", "r²SCAN+rVV10 relaxation under constant forces in VASP, 3 runs (40 atoms): 1,758 to 2,359 s each on 32 vCPUs (AMD EPYC, Intel Xeon).", "r²SCAN+rVV10 levels on a fine mesh in VASP (40 atoms): 615 s on 32 vCPUs (AMD EPYC).", "PBEsol relaxation under constant forces in VASP, 2 runs (40 atoms): 535 to 1,041 s each on 32 vCPUs (AMD EPYC, Intel Xeon).", "PBEsol levels on a fine mesh in VASP, 2 runs (40 atoms): 414 to 438 s each on 32 vCPUs (AMD EPYC).", "LDA relaxation in VASP (40 atoms): 683 s on 32 vCPUs (AMD EPYC).", "LDA forces on displaced atoms in VASP, 3 runs (40 atoms): 291 to 2,041 s each on 32 vCPUs (AMD EPYC).", "LDA permittivity and Born charges by perturbation theory in VASP (40 atoms): 2,005 s on 32 vCPUs (AMD EPYC).", "LDA relaxation under constant forces in VASP, 2 runs (40 atoms): 644 to 688 s each on 32 vCPUs (AMD EPYC, Intel Xeon).", "LDA levels on a fine mesh in VASP (40 atoms): 433 s on 32 vCPUs (AMD EPYC).", "HSE06 single point in VASP, 3 runs (20 to 40 atoms): 371 to 2,196 s each on 32 vCPUs (AMD EPYC).", "dielectric-dependent hybrid single point in VASP (40 atoms): 1,338 s on 32 vCPUs (AMD EPYC).", "PBEsol relaxation in VASP, 6 runs (20 atoms): 125 to 316 s each on 16 vCPUs (AMD EPYC, Intel Xeon).", "PBEsol forces on displaced atoms in VASP, 4 runs (20 atoms): 767 to 1,289 s each on 16 vCPUs (AMD EPYC).", "r²SCAN+rVV10 relaxation in VASP, 3 runs (20 atoms): 293 to 1,237 s each on 16 vCPUs (AMD EPYC).", "PBEsol permittivity and Born charges by perturbation theory in VASP, 2 runs (20 atoms): 1,120 to 1,308 s each on 16 vCPUs (AMD EPYC, Intel Xeon).", "r²SCAN+rVV10 forces on displaced atoms in VASP, 5 runs (20 atoms): 593 to 859 s each on 16 vCPUs (AMD EPYC).", "LDA relaxation in VASP, 2 runs (20 atoms): 174 to 856 s each on 16 vCPUs (AMD EPYC, Intel Xeon).", "LDA forces on displaced atoms in VASP, 3 runs (20 atoms): 135 to 547 s each on 16 vCPUs (AMD EPYC).", "PBEsol levels on a fine mesh in VASP, 2 runs (20 atoms): 176 to 291 s each on 16 vCPUs (AMD EPYC)."]}